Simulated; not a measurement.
{"series": "Thermal ALD from TiF4 and Si2Cl6 and then H2", "what_changes": "the film or its face", "about": "These values are gathered from the members' own records, and the series may have further members that aren't given here. A pair of members is compared in the methods that have both. The methods disagree on it if two put it in opposite orders, each by more than any stated margin, and it's otherwise too close to tell if one is within that margin. Signs are counted likewise. A percentage is null where the mean size is within the margin. Agreement between methods doesn't show that they're right.", "quantities": [{"quantity": "the width of the film's window of self-limited growth up to 400 °C, in K (25 for each temperature in it)", "methods_and_checks": ["Our own mean-field simulations of thermal ALD on one face of the film, every 25 °C from 50 to 650 °C, with rate constants from plane-wave DFT: rev-vdW-DF2's structures and vibrations, and each functional's single points. Doses are 10 Pa of the precursor for 2 s and 100 Pa of each co-reactant for 10 s. optB88-vdW is close kin to rev-vdW-DF2, and RPBE has no dispersion, which can give a molecule a false barrier to landing. The model has only the film's own surface and buries free carbon only where a quantity says so, so it can miss the decomposition that ends a real window. It assumes that by-products never return, so that an uphill cycle can run, that a dose of Si or B limits itself, and that just one layer of a compound film can react in a cycle, and mixes freely. It also assumes that H and a co-reactant's own species don't crowd the precursor's, though in DFT's layers they do. Many windows rest on that, so a note gives rev-vdW-DF2's value with shared crowding where it differs. Each cycle has its own list of steps, whose choice can change a carbon-bearing precursor's growth hundreds of times, and decide whether there is any. A full layer can jam, since a step's products need their whole size in it, which can give a false lack of growth. Growth can be very sensitive to those sizes: making one residue 7% smaller cut one cycle's a hundredfold, and giving fragments that differ only in H their own sizes, in place of one, moved some onsets by over 200 K, in several functionals alike. Growth counts as the film's where it's near its composition, the precursor doesn't go on depositing with its residues, and no one foreign solid stays favoured, with over one atom a nm² of its foreign elements on the face, through all the doses (in unlimited growth, the precursor's) of the last cycle, or of most of the last ones where they swing. One usually is after some dose, so a real film may be impure. Growth doesn't count as self-limited where a longer dose of the precursor, or of a co-reactant with Al or Zn, was found to raise the deposit steeply, to several layers. All four functionals put every checked deposition from a halide, a carbonyl or RuO4 too far uphill, by about half of its enthalpy's mean size, so a lack of growth, or etching, may be false even where they agree. This model missed our pass mark against published processes (70% of each outcome right, and temperatures within 50 K, better than guessing their median and 75% in order). So did an earlier version, whose cases guided its changes. It ran at its own doses, on flat faces, and is fitted to no case, but wasn't built blind to any. Growth counted, self-limited or not, at any temperature that the paper tried, unless one foreign solid stayed favoured. The figures are rev-vdW-DF2's. Its new cases are too few for a pass. Of 6 processes that grew the metal, it grew it in 3, but all of those are just old cases with one more dose. In 6 that grew an oxide or a nitride, it grew no metal, but nothing else either. For 7 precursors, its temperatures of decomposition were a mean 219 K from the published ones (42% of the absolute temperature; +162 K with its sign), or 120 K (23%; +40 K) if their carbon can become graphite, against 85 K for guessing their median. Many of the published ones are only upper bounds, and one is disputed. On the old cases, which are no test of the changes, it grew the metal in 19 of the 24 that did (RPBE in 4, and rev-vdW-DF2 in 2 if every adsorbate crowds every other), and wrongly in 3 of the 11 that didn't. It was off by 78 K (16%; +58 K) in 18 lowest reported temperatures of growth, against 47 K for guessing, and by 267 K (50%; +255 K) in 8 of decomposition, or 126 K (24%; +37 K) with graphite, against 86 K. Temperatures outside 50 to 650 °C count as those ends, and without graphite 9 of the 15 precursors didn't decompose below 650 °C. Most of the processes that grew the metal burn the ligands of Ru, Rh or Ir, and none confirms the model's growth from a chloride, or of a silicide or an aluminide. The model also missed our pass mark on published processes for Co, Cu, Ni, Pt, W and four nitrides, with no silicide or aluminide among them. They were listed beforehand, but the model was then changed after runs on closely related cycles, and a few weren't calculated. In rev-vdW-DF2 it grew the metal in 13 of 15 that did (7 if every adsorbate crowds every other, and 4 in RPBE), though two of those were only a Cu precursor's own decomposition. The count stayed at 13 until more of nitrogen's steps were added, which made it 14, but that came after these results had been seen, so the gain is no test. It grew the metal in just 2 of 12 more that had been set aside as poorer tests. It grew a conducting nitride in 2 of 10 that did, and only from 450 °C. Of 28 that gave an oxide, another nitride or nothing, it wrongly grew the conductor in 11 (4 with that crowding), and nothing in 14. With O₂ or O₃ as the only co-reactant, all 12 processes of Co, Cu, Ni and W really gave oxides, but it gave the metal in 7. It was off by a mean 122 K (23% of the absolute temperature; +89 K with its sign) in 11 lowest reported temperatures of growth, most of all on the nitrides, against 79 K for guessing their median. In 11 temperatures of decomposition, many only bounds and none on Cu or Ni, it was off by 264 K (51%; +264 K), or 135 K (26%; +84 K) with graphite, against 66 K. Those figures count as 650 °C the 2 that didn't grow below that, and the 7 that didn't decompose (1 with graphite)."], "members": [{"member": "C49-TiSi₂(021)", "note": "TiF3 leaves as fast as its vapour pressure in the model allows at 375 to 450 °C in r²SCAN+rVV10; 325 to 350 °C in optB88-vdW. That rate is an upper bound, and the pressure can be several powers of ten off, so any etching, onset or end of growth there is unsure.", "rev-vdW-DF2": 0.0, "r²SCAN+rVV10": 0.0, "optB88-vdW": 0.0, "RPBE": 0.0}, {"member": "C54-TiSi₂(111)", "note": "TiF3 leaves as fast as its vapour pressure in the model allows at 375 to 450 °C in r²SCAN+rVV10; 325 to 350 °C in optB88-vdW. That rate is an upper bound, and the pressure can be several powers of ten off, so any etching, onset or end of growth there is unsure. Up to 400 °C the film is etched as TiCl4 in only some functionals (350 to 400 °C in rev-vdW-DF2; 300 to 400 °C in optB88-vdW), so that may be their error. In rev-vdW-DF2 at 400 °C a dose converts or removes nearly all of the main solid in the one layer within reach, so with a deeper reach it might go on. Near or below the simulated amounts of Si*, DFT's layers rebuild the face or react, so their saturation is unsure, and a real face may go on reacting.", "rev-vdW-DF2": 0.0, "r²SCAN+rVV10": 0.0, "optB88-vdW": 0.0, "RPBE": 0.0}, {"member": "C54-TiSi₂(131)", "note": "TiF3 leaves as fast as its vapour pressure in the model allows at 275 °C in rev-vdW-DF2; 375 to 400 °C in r²SCAN+rVV10; 325 °C in optB88-vdW. That rate is an upper bound, and the pressure can be several powers of ten off, so any etching, onset or end of growth there is unsure.", "rev-vdW-DF2": 0.0, "r²SCAN+rVV10": 0.0, "optB88-vdW": 0.0, "RPBE": 0.0}, {"member": "Ti₅Si₃(0001)", "note": "TiF3 leaves as fast as its vapour pressure in the model allows at 375 to 475 °C in r²SCAN+rVV10; 325 to 375 °C in optB88-vdW. That rate is an upper bound, and the pressure can be several powers of ten off, so any etching, onset or end of growth there is unsure. In rev-vdW-DF2 at 300 and 350 to 400 °C a dose converts or removes nearly all of the main solid in the one layer within reach, so with a deeper reach it might go on.", "rev-vdW-DF2": 0.0, "r²SCAN+rVV10": 0.0, "optB88-vdW": 0.0, "RPBE": 0.0}], "agreement": {"margin": 25.0, "all methods but RPBE": {"on_each_member's_sign": {"agree": 0, "disagree": 0, "too_close_to_tell": 4}, "on_each_pair's_order": {"agree": 0, "disagree": 0, "too_close_to_tell": 6}}, "all methods": {"on_each_member's_sign": {"agree": 0, "disagree": 0, "too_close_to_tell": 4}, "on_each_pair's_order": {"agree": 0, "disagree": 0, "too_close_to_tell": 6}}, "r²SCAN+rVV10 against rev-vdW-DF2": {"on_each_member's_sign": {"agree": 0, "disagree": 0, "too_close_to_tell": 4}, "on_each_pair's_order": {"agree": 0, "disagree": 0, "too_close_to_tell": 6}, "mean_difference": 0.0, "mean_absolute_difference_as_percent_of_the_mean_size": null, "mean_absolute_difference_in_changes_between_members_as_percent_of_their_mean_size": null}, "optB88-vdW against rev-vdW-DF2": {"on_each_member's_sign": {"agree": 0, "disagree": 0, "too_close_to_tell": 4}, "on_each_pair's_order": {"agree": 0, "disagree": 0, "too_close_to_tell": 6}, "mean_difference": 0.0, "mean_absolute_difference_as_percent_of_the_mean_size": null, "mean_absolute_difference_in_changes_between_members_as_percent_of_their_mean_size": null}, "RPBE against rev-vdW-DF2": {"on_each_member's_sign": {"agree": 0, "disagree": 0, "too_close_to_tell": 4}, "on_each_pair's_order": {"agree": 0, "disagree": 0, "too_close_to_tell": 6}, "mean_difference": 0.0, "mean_absolute_difference_as_percent_of_the_mean_size": null, "mean_absolute_difference_in_changes_between_members_as_percent_of_their_mean_size": null}}}]}